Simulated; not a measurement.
{"property": "how strain changes a point defect's energies", "host": "silicon", "formula": "Si", "defect": "a vacancy of Si paired with an interstitial H", "symbol": "v_Si–H_i", "method": "Plane-wave PAW DFT, in a supercell of 256 sites with one k-point away from Γ, Gaussian smearing of 0.01 eV and no symmetry, at 0 K and without vibrations, dispersion or spin–orbit coupling. Each charge starts from its own lowest site, structure and spin, which a search of many sites, rebonded shapes and random moves had found in r²SCAN and HSE06, without strain and with an older build. Other low shapes or spins were tried again here, and any that came lower was taken. HSE06 relaxed the atoms to 0.005 eV/Å without strain, and to 0.01 at each strain of the series. DD-r²SCAN and r²SCAN each moved the atoms again, without strain. Each method has its own lattice and elastic constants, and its cutoff's middle is 510 eV in HSE06, 570 eV in DD-r²SCAN and 570 eV in r²SCAN. DD-r²SCAN is a dielectric-dependent global hybrid on r²SCAN, whose 8.5% of exact exchange is the inverse of r²SCAN's optical permittivity. G₀W₀ gives only the slope of the host's gap, on r²SCAN's orbitals and lattice and among 6×6×6 k-points, and warned that its gap or screening isn't converged. Each relaxed cell was searched for lower electronic states, with an open shell's net spin held. A strained one starts from the unstrained structure and magnetic order, so another form may come lower under strain. Dipoles come from the stress less the perfect supercell's, averaged over the defect's own symmetry. Charged formation energies have Kumagai and Oba's correction, with r²SCAN's static permittivity and its slope in the strain. Their dipoles take the band edge's own slope, in place of the program's estimated offset.", "known_error": "Against measurements, and as a share of their mean size, HSE06 missed the volumes of 12 dopants in Si, Ge, GaAs and diamond by 20% on average, the pressure shifts of 16 levels in Si, Ge, GaAs and InP by 19%, and the traceless dipoles of 6 defects in Si and diamond by 26%, with every clear sign right. Most of those levels' shifts are largely the band's own. No other host was checked, and so no oxide or nitride.", "definitions": "Strain and stress are positive in tension. The conventional cell's a lies along x and its b in the plane of x and y, and tensors are listed as xx, yy, zz, yz, xz and xy. The elastic dipole is minus the formation energy's slope in the strain, with the atoms' chemical potentials fixed. The relaxation volume is that energy's slope in the pressure, where 1 Å³ is 6.24 meV/GPa. It's the crystal's change of volume at a fixed number of sites. An atom's listed neighbours are only its nearest, and may leave out bonds that are over about a tenth longer. So these volumes and the series leave out the new site that a vacancy's atom may take elsewhere, which its formation volume and enthalpy would include. A charged defect's values depend on where its electrons go, and have the Fermi level tied to the valence band's top unless they name the conduction band. Where a strain splits either edge, dipoles and slopes take its mean, while the series takes the highest valence state and the lowest conduction one. Under biaxial strain the crystal is a film on the named plane with a free face, and under uniaxial stress a bar along the named direction with free sides, both by linear elasticity. Slopes are for the printed orientation under each equivalent plane or direction. The series takes at each sign the one that lowers the energy most, as if the defect could turn. Each charge is oriented and turned by itself, so the difference of two charges' printed slopes needn't be a level's.", "notes": ["At the charge -1: Another spin lay close in the search, so the spin is uncertain.", "At a biaxial strain of -2% in HSE06, the charge +1 may have changed its form, as an atom moved 0.45 Å.", "At a biaxial strain of -1% in HSE06, the charge +1 may have changed its form, as an atom moved 0.40 Å and its energy is 62 meV lower than the stresses account for.", "At a uniaxial strain of -1% in HSE06, the charge +1 may have changed its form, as an atom moved 0.42 Å and its energy is 44 meV lower than the stresses account for."], "host_crystal": {"space_group": "Fd-3m", "a_b_c_Å": {"HSE06": [5.439, 5.439, 5.439], "DD-r²SCAN": [5.438, 5.438, 5.438], "r²SCAN": [5.444, 5.444, 5.444]}, "volume_per_atom_Å3": {"HSE06": 20.11, "DD-r²SCAN": 20.1, "r²SCAN": 20.17}, "bulk_modulus_GPa": {"HSE06": 98, "DD-r²SCAN": 99, "r²SCAN": 97}, "elastic_constants_in_HSE06_GPa": {"C11": 169, "C12": 63, "C44": 81}, "band_gap_eV": {"HSE06": 1.14, "DD-r²SCAN": 1.13, "r²SCAN": 0.77}, "gap_under_pressure_meV_per_GPa": {"HSE06": -17.8, "DD-r²SCAN": -17.0, "r²SCAN": -17.7, "G₀W₀": -15.4}, "dipole_to_add_per_unit_charge_for_the_conduction_band_in_HSE06_eV": [-1.7, -1.7, -1.7, 0.0, 0.0, 0.0]}, "states": [{"charge": 1, "net_spin_μB": 0, "structure_in_HSE06": {"point_group_within_0.04_Å": "3m", "in_words": "One H has 1 Si at 1.48 Å, and lies 1.06 Å from a site of Si, which in the perfect crystal has 4 neighbours at a mean 2.35 Å.", "nearest_atoms_Å": ["H 0.00 0.00 0.00", "Si -0.85 -0.85 0.85"]}, "Bader_charges_and_volumes_in_HSE06": "H -0.70 e and 10.3 Å³", "elastic_dipole_eV": {"HSE06": [-2.1, -2.1, -2.1, -4.9, -4.9, 4.9], "DD-r²SCAN": [-1.9, -1.9, -1.9, -4.8, -4.8, 4.8], "r²SCAN": [-1.9, -1.9, -1.9, -4.7, -4.7, 4.7]}, "relaxation_volume_Å3": {"HSE06": -3.5, "DD-r²SCAN": -3.1, "r²SCAN": -3.1}, "relaxation_volume_with_the_Fermi_level_at_the_conduction_band_Å3": {"HSE06": -6.3, "DD-r²SCAN": -5.8, "r²SCAN": -6.0}, "slopes_of_the_formation_energy": {"meV_per_%_of_biaxial_strain": {"(0 0 1), (0 1 0), (1 0 0)": {"HSE06": 27, "DD-r²SCAN": 24, "r²SCAN": 24}}, "meV_per_%_of_strain_under_uniaxial_stress": {"[1 1 0], [1 0 -1], [0 1 -1]": {"HSE06": -40, "DD-r²SCAN": -40, "r²SCAN": -39}, "[1 -1 0], [0 1 1], [1 0 1]": {"HSE06": 65, "DD-r²SCAN": 63, "r²SCAN": 61}}}}, {"charge": 0, "net_spin_μB": 1, "structure_in_HSE06": {"point_group_within_0.04_Å": "m", "in_words": "One H has 1 Si at 1.49 Å, and lies 1.06 Å from a site of Si, which in the perfect crystal has 4 neighbours at a mean 2.35 Å. The host's other largest moves are Si by 0.45 Å and Si by 0.45 Å. The largest moments, in μB, are 0.47 on Si.", "nearest_atoms_Å": ["H 0.00 0.00 0.00", "Si -0.90 -0.90 0.77", "Si -0.47 1.61 -2.13", "Si 1.61 -0.47 -2.13", "Si 1.95 1.95 0.66"]}, "Bader_charges_and_volumes_in_HSE06": "H -0.69 e and 9.7 Å³", "elastic_dipole_eV": {"HSE06": [-9.4, -9.4, 1.1, -1.8, -1.8, 9.5], "DD-r²SCAN": [-8.6, -8.6, 1.6, -1.7, -1.7, 9.1], "r²SCAN": [-8.0, -8.0, 1.4, -1.8, -1.8, 8.5]}, "relaxation_volume_Å3": {"HSE06": -9.6, "DD-r²SCAN": -8.4, "r²SCAN": -8.1}, "slopes_of_the_formation_energy": {"meV_per_%_of_biaxial_strain": {"(0 0 1)": {"HSE06": 195, "DD-r²SCAN": 184, "r²SCAN": 172}, "(0 1 0), (1 0 0)": {"HSE06": 14, "DD-r²SCAN": 7, "r²SCAN": 7}}, "meV_per_%_of_strain_under_uniaxial_stress": {"[1 1 0]": {"HSE06": -10, "DD-r²SCAN": -10, "r²SCAN": -10}, "[1 -1 0]": {"HSE06": 192, "DD-r²SCAN": 182, "r²SCAN": 171}, "[1 0 -1], [0 1 -1]": {"HSE06": -13, "DD-r²SCAN": -15, "r²SCAN": -15}, "[0 1 1], [1 0 1]": {"HSE06": 25, "DD-r²SCAN": 22, "r²SCAN": 22}}}}, {"charge": -1, "net_spin_μB": 2, "structure_in_HSE06": {"point_group_within_0.04_Å": "3m", "in_words": "One H has 1 Si at 1.48 Å, and lies 1.03 Å from a site of Si, which in the perfect crystal has 4 neighbours at a mean 2.35 Å. The largest moments, in μB, are 0.34 on Si, 0.34 on Si and 0.34 on Si.", "nearest_atoms_Å": ["H 0.00 0.00 0.00", "Si -0.86 -0.86 0.86", "Si 1.87 1.87 0.59", "Si 1.87 -0.59 -1.87", "Si -0.59 1.87 -1.87"]}, "Bader_charges_and_volumes_in_HSE06": "H -0.68 e and 9.3 Å³", "elastic_dipole_eV": {"HSE06": [-4.7, -4.7, -4.7, -2.7, -2.7, 2.7], "DD-r²SCAN": [-4.4, -4.4, -4.4, -2.6, -2.6, 2.6], "r²SCAN": [-4.4, -4.4, -4.4, -2.6, -2.6, 2.6]}, "relaxation_volume_Å3": {"HSE06": -7.7, "DD-r²SCAN": -7.1, "r²SCAN": -7.2}, "relaxation_volume_with_the_Fermi_level_at_the_conduction_band_Å3": {"HSE06": -4.9, "DD-r²SCAN": -4.3, "r²SCAN": -4.4}, "slopes_of_the_formation_energy": {"meV_per_%_of_biaxial_strain": {"(0 0 1), (0 1 0), (1 0 0)": {"HSE06": 59, "DD-r²SCAN": 55, "r²SCAN": 55}}, "meV_per_%_of_strain_under_uniaxial_stress": {"[1 1 0], [1 0 -1], [0 1 -1]": {"HSE06": -1, "DD-r²SCAN": -2, "r²SCAN": -2}, "[1 -1 0], [0 1 1], [1 0 1]": {"HSE06": 56, "DD-r²SCAN": 54, "r²SCAN": 53}}}}], "levels": [{"transition": "(+1/0)", "above_the_valence_band_eV": {"HSE06": 0.19, "DD-r²SCAN": 0.17, "r²SCAN": 0.06}, "growth_of_its_distance_from_the_valence_band_meV_per_GPa": {"HSE06": -39, "DD-r²SCAN": -33, "r²SCAN": -31}, "growth_of_its_distance_from_the_conduction_band_meV_per_GPa": {"HSE06": 21, "DD-r²SCAN": 16, "r²SCAN": 13}}, {"transition": "(0/-1)", "above_the_valence_band_eV": {"HSE06": 0.8, "DD-r²SCAN": 0.74, "r²SCAN": 0.55}, "growth_of_its_distance_from_the_valence_band_meV_per_GPa": {"HSE06": 12, "DD-r²SCAN": 8, "r²SCAN": 5}, "growth_of_its_distance_from_the_conduction_band_meV_per_GPa": {"HSE06": -30, "DD-r²SCAN": -25, "r²SCAN": -23}}], "agreement_of_the_methods": "Each of the defect's volumes and slopes has 3 methods. Of the 20 that aren't close to zero, they agree on every sign, and their range is a median 11% of the largest size. They agree on the order of the charges' volumes.", "series_in_HSE06": {"hydrostatic_pressure": {"volume_change_%": [-1.5, 0.0, 1.5], "pressure_GPa": [1.52, 0.0, -1.42], "band_gap_eV": [1.109, 1.136, 1.162], "charge_+1": {"change_in_formation_energy_meV": [-46, 0, 19], "the_same_at_the_conduction_band_meV": [-73, 0, 45], "mean_distance_from_H_to_its_1_nearest_Si_Å": [1.479, 1.48, 1.482]}, "charge_0": {"change_in_formation_energy_meV": [-101, 0, 77], "mean_distance_from_H_to_its_1_nearest_Si_Å": [1.487, 1.487, 1.487]}, "charge_-1": {"change_in_formation_energy_meV": [-84, 0, 60], "mean_distance_from_H_to_its_1_nearest_Si_Å": [1.483, 1.484, 1.485]}, "(+1/0)_above_the_valence_band_eV": [0.133, 0.187, 0.245], "(0/-1)_above_the_valence_band_eV": [0.816, 0.799, 0.782]}, "biaxial_strain_on_(0 0 1)_unless_another_is_named": {"strain_%": [-2.0, -1.0, 0.0, 1.0, 2.0], "stress_GPa": [-3.92, -1.9, 0.0, 1.8, 3.49], "volume_change_per_unit_strain": 1.26, "band_gap_eV": [0.89, 1.015, 1.136, 0.965, 0.8], "rise_of_the_valence_top_beyond_its_mean_slope_meV": [97, 46, 0, 86, 169], "what_spin–orbit_coupling_would_add_to_that_rise_meV": [0, 0, 0, -14, -15], "charge_+1": {"change_in_formation_energy_meV": [-349, -140, 0, 79, 113], "the_same_at_the_conduction_band_meV": [-595, -261, 0, -92, -223], "mean_distance_from_H_to_its_1_nearest_Si_Å": [1.502, 1.492, 1.48, 1.482, 1.485]}, "charge_0": {"plane": ["(0 0 1)", "(0 0 1)", null, "(0 1 0)", "(0 1 0)"], "change_in_formation_energy_meV": [-487, -220, 0, -1, -30], "mean_distance_from_H_to_its_1_nearest_Si_Å": [1.495, 1.49, 1.487, 1.488, 1.49]}, "charge_-1": {"change_in_formation_energy_meV": [-332, -133, 0, -48, -131], "mean_distance_from_H_to_its_1_nearest_Si_Å": [1.49, 1.484, 1.484, 1.485, 1.487]}, "(+1/0)_above_the_valence_band_eV": [0.049, 0.107, 0.187, 0.107, 0.045], "(0/-1)_above_the_valence_band_eV": [0.954, 0.886, 0.799, 0.753, 0.697], "notes": ["At -2%, (0/-1) lies in the conduction band, so the charge -1 isn't stable in the gap there, though the supercell holds it."]}, "uniaxial_stress_along_[1 1 0]_unless_another_is_named": {"strain_%": [-1.0, 0.0, 1.0], "stress_GPa": [-1.76, 0.0, 1.7], "volume_change_per_unit_strain": 0.59, "band_gap_eV": [1.027, 1.136, 1.048], "rise_of_the_valence_top_beyond_its_mean_slope_meV": [74, 0, 40], "what_spin–orbit_coupling_would_add_to_that_rise_meV": [-13, 0, -5], "charge_+1": {"direction": ["[1 -1 0]", null, "[1 1 0]"], "change_in_formation_energy_meV": [-89, 0, -8], "the_same_at_the_conduction_band_meV": [-198, 0, -96], "mean_distance_from_H_to_its_1_nearest_Si_Å": [1.488, 1.48, 1.482]}, "charge_0": {"direction": ["[1 -1 0]", null, "[1 0 -1]"], "change_in_formation_energy_meV": [-203, 0, -17], "mean_distance_from_H_to_its_1_nearest_Si_Å": [1.488, 1.487, 1.488]}, "charge_-1": {"direction": ["[1 -1 0]", null, "[1 1 0]"], "change_in_formation_energy_meV": [-141, 0, -47], "mean_distance_from_H_to_its_1_nearest_Si_Å": [1.485, 1.484, 1.486]}, "(+1/0)_above_the_valence_band_eV": [0.073, 0.187, 0.178], "(0/-1)_above_the_valence_band_eV": [0.861, 0.799, 0.77]}}, "run_times": ["HSE06 relaxation and search for lower states of the perfect supercell, in the DFT code (256 atoms): 48 s on one H200.", "HSE06 relaxation and search for lower states, in the DFT code, 4 runs (256 atoms): 50 to 67 s each on one H200.", "HSE06 relaxations and searches for lower states under strain of the perfect supercell, in the DFT code, 6 runs (256 atoms): 78 to 147 s each on one H200.", "HSE06 relaxations and searches for lower states under strain, in the DFT code, 3 runs (256 atoms): 372 to 387 s each on one H200.", "r²SCAN relaxation and search for lower states of the perfect supercell, in the DFT code (256 atoms): 229 s on 16 vCPUs (AMD EPYC).", "r²SCAN relaxation, in the DFT code (256 atoms): 130 s on 16 vCPUs (AMD EPYC).", "r²SCAN relaxation, in the DFT code (256 atoms): 152 s on 8 vCPUs (AMD EPYC).", "HSE06 relaxation, in the DFT code, 2 runs (256 atoms): 31 s each on one H200.", "DD-r²SCAN relaxation and search for lower states of the perfect supercell, in the DFT code (256 atoms): 62 s on one H200.", "DD-r²SCAN relaxation and search for lower states, in the DFT code, 2 runs (256 atoms): 65 to 86 s each on one H200.", "DD-r²SCAN relaxation and search for lower states, in the DFT code (256 atoms): 84 s on one H100.", "r²SCAN relaxation and search for lower states, in the DFT code, 3 runs (256 atoms): 256 to 347 s each on 16 vCPUs (AMD EPYC)."]}